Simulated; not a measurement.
{"formula": "V9Mn2", "space_group": "C2/m", "property": "orbital make-up of the electronic states", "method": {"name": "r²SCAN, with Löwdin's projections of the states", "program": "our DFT code", "known_error": "In our tests on 61 crystals, our DFT code and VASP agreed within 0.05 eV on a centre and 1 point on a share nine times in ten, but another choice of orbitals often changes a share by 10 to 60% of itself, and typically moves a centre by 0.1 eV, or by 0.3 for an early metal's d and 0.7 for a metal's p."}, "notes": ["Our DFT code projects the states on free atoms' orbitals, made orthogonal by Löwdin's method, and our own script averages over energy, so counts and shares are approximate.", "A shell's centre is the mean energy of the middle 80% of its filled states, over all its element's atoms, and its marks are the means around their 10% and 90% points. Its count includes its share of the bonds, so a formally empty shell has one too.", "Energies are from the Fermi level, and states are counted down to −12 eV, or −17 for V 3d. A shell may have gaps between its marks, so its centre is a mean and needn't be a level. Weight in a distant band can pull a mark far out, and the centre too.", "Densities of states are of both spins, and are converged to about 5%, except beside narrow peaks and in dips. Those at the Fermi level are averaged over about 0.1 eV, so beside a steep edge they take in its tail.", "The rest of the states lies in shells that aren't named, such as most elements' outer s, or in no orbital, as between the atoms. Most metals' empty p shells aren't projected on, so their neighbours' counts and shares take in part of that weight."], "values": {"filled_shells": {"V 3d": {"electrons_per_atom": 4.0, "centre_eV": -1.53, "lower_mark_eV": -3.2, "upper_mark_eV": -0.3}, "Mn 3d": {"electrons_per_atom": 6.0, "centre_eV": -1.77, "lower_mark_eV": -3.2, "upper_mark_eV": -0.6}}, "states_at_the_fermi_level_per_eV_per_atom": 1.04, "mean_states_per_eV_per_atom_in_ranges_from_the_fermi_level": {"−1.5 to 0 eV": 1.59, "−0.3 to 0 eV": 1.43, "0 to 0.3 eV": 0.82, "0 to 1.5 eV": 0.78}, "shares_at_the_fermi_level_percent": {"V 3d": 77, "Mn 3d": 9, "the rest": 14}, "states_at_the_fermi_level_per_eV_per_atom_of_its_element": {"V 3d": 0.99, "Mn 3d": 0.51}}, "structure": {"cell": {"a": 12.067, "b": 4.097, "c": 6.44, "beta": 119.42}, "sites": [["V", "2a", 0, 0, 0], ["V", "4i", 0.0964, 0, 0.4574], ["V", "4i", 0.1817, 0, 0.9186], ["V", "4i", 0.3592, 0, 0.8049], ["V", "4i", 0.4495, 0, 0.2742], ["Mn", "4i", 0.2739, 0, 0.3657]], "relaxed_in": "r²SCAN", "starting_structure": "a guess, made by putting other elements into another crystal's structure, and relaxing or resizing it with learned potentials"}, "ground_state": {"method": "r²SCAN", "program": "our DFT code", "energy_above_hull_meV_per_atom": 16, "magnetic_order": "none"}, "notes_on_the_results": {"notes": ["Within 1.5 eV of the Fermi level the density of states, per eV and atom and averaged over about 0.1 eV, is highest (1.84) at the lower end of that range. Within 1.5 eV of the Fermi level it is lowest (0.51) at +0.60 eV."]}, "run_times": {"this_property": ["Our DFT code, r²SCAN single point with density of states (11 atoms, 567 k-points, 3,468-point k-mesh for the density of states): 58 s on 16 vCPUs (AMD EPYC)."]}}